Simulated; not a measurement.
{"film": "amorphous Ga–Zn oxide (Ga:Zn = 1:5)", "defect": "one F in place of an O", "series": "F atoms in place of O in amorphous Ga–Zn oxide (Ga:Zn = 1:5), from site to site", "method": "Plane-wave PAW DFT in our DFT code, at the one k-point (¼, ¼, ¼) and at the film's own fixed lattice. r²SCAN found the structures, with the middle of a smooth cutoff at 330 eV in the searches and then at 540 eV. HSE06, DD-PBE0 and HISS are single points at those structures, at 510 eV. DD-PBE0 has 1/ε∞ = 0.288 of exact exchange, by the film's calculated ε∞, and HISS is a double range-separated hybrid. An even number of electrons was relaxed without spin, and then tested for a lower magnetic state in r²SCAN, but not in the hybrids. \"HSE06, relaxed\" is no single point, but has each structure converged again in HSE06. At each charge DFT relaxed starting structures about the site. Where a first round of those gave a form of the wanted sort, with an even number of electrons, a learned potential proposed more. The lowest form of that sort was taken, which needn't be the lowest in the cell. Where hops were searched, it then settled, step by step, into any lower minimum that it reaches with its charge kept, either over less than 0.2 eV or, if that minimum is no hop away, by a way no higher than its lowest hop. The film wasn't annealed about it. At +1 it's the ion F⁻ at the chosen O's site, or within 2.5 Å of it. At −1, r²SCAN searched for a form that traps two further electrons on metals, of which one lies within 4.2 Å of that site or of the ion. Where there is none, or the level (+1/−1) lies over the conduction edge, it's a shallow donor as far as this search shows, and any such trap is at most metastable. Its starts had the ion at or beside its site, so that form and level are for an ion that has had no time to diffuse away. Parting into a neutral vacancy and a distant ion is often lower, and is estimated apart, where both were calculated. That adds the vacancy's formation energy to that of the added ion that is its cell's lowest in r²SCAN, with no interaction or barrier. Charge 0 wasn't searched, since all three traps of one electron that we tested gave it to the band in a larger cell. A hop moves the defect by over 1.5 Å, or changes which anions are bonded to each other. It keeps its charge all the way, and in r²SCAN has a barrier back of at least 0.15 eV. Ways on which the charge leaves for a band weren't aimed at, and don't count. A move of under 2.5 Å counts only if the ion both loses a metal and gains one. Changing places with an O was hardly searched. A hop may only cross the void that it's in, and leaving that can take several times as much, so the lowest doesn't show how mobile it is. Its hops were aimed at places between the film's atoms. Most leave its own site vacant, though an O may move in. Those by way of a second vacancy, which may be far lower, weren't searched. A hop's barrier is r²SCAN's highest saddle over the start, with no zero-point energy or correction for images. Where it has several, those within 0.1 eV of that one were tested too, and some lower ones, as where its prefactor is large. Its rate adds the waiting time over any of them that lengthens the wait by a quarter or more in some method. An untested one may still be the slowest. A rate is along that one way, and counts no time in any minimum but the start. A hop's end may fall further. A single hop may be undone, so these aren't the activation energies of diffusion. Climbing-image nudged elastic bands (NEBs) ran towards the likeliest neighbouring minima. A saddle was sought at each hump, and any that converged was relaxed down both sides, until saddles, or NEBs with no hump, joined the two ends, or a few rounds had run. The lowest hops found are given, with each sort of end in turn. Rates are from harmonic transition-state theory with quantum modes and no thermal expansion, times Skodje and Truhlar's tunnelling factor for a parabolic barrier. A prefactor is one saddle's rate divided by exp(−barrier/kT), so it includes the zero-point energy, which the barrier leaves out. Every method's rate has r²SCAN's prefactor, in which any other mode within 15 cm⁻¹ of zero counts as 15. The modes are the whole cell's, at the lower cutoff. Structures and charges are r²SCAN's. A way that was still unjoined after a few rounds of NEBs was dropped, unless those put it under every joined hop, in which case more were run. In, Ga and Zn count as bonded to O, F or N within 2.65, 2.35 and 2.5 Å, and to Cl within 0.35 more. Two anions are bonded within 2.1 Å, or 2.3 with Cl. A metal's count of O leaves out an added O₂. Its bond to O is broken or made if it passes that length by 0.15 Å on both sides.", "film's_making": "The film is modelled by 7 cubic, periodic and stoichiometric cells of 150 atoms, with no surface and no hydrogen of their own. A learned potential cooled each from a melt, at 30 K/ps from 1,900 to 700 K, at no pressure. Most compositions were cooled more slowly, but those like this one then tend to crystallise. 1 more of this film's cells was dropped for beginning to crystallise. r²SCAN relaxed the cells to zero pressure, though a cube keeps a shear stress of about 1 GPa, and aged them: it put a vacancy (neutral, and +2) or a proton at each O, or a hydride beside each metal atom, relaxed, undid that and relaxed again, and kept any form that was over 0.04 eV lower with no O–O or metal–metal bond. A wider search can still find lower ones. A sputtered or ALD film isn't made so, and its structure may differ.", "known_errors": "At 14 sites of seven such defects in two compositions, r²SCAN's search was repeated with about twice the starts and paths. Two, of F and Cl in an O's place, found lower starts and hadn't ended. Of the others' 14 lowest barriers, eight stayed within 0.05 eV, and six fell, by 3 to 23%, so a lower hop is often missed. Converged again in cells four times as large, in r²SCAN at the lower cutoff, 13 barriers moved by 0.06 eV (root mean square; 4% of their mean), and one of them by about 20%. Another, which moves 26 atoms, didn't converge there. At the same structures, 94 r²SCAN barriers, none of them O₂'s, differed in VASP by 0.05 eV (root mean square; 4% of their mean), and the oxide ion's by 9%. Against the RPA at the same structures, 131 barriers of F, Cl, N₂ and the oxide ion differed by 8% in r²SCAN, 4% in HSE06, 5% in DD-PBE0 and 14% in HISS (root mean squares, over their mean of 1.3 eV). These defects' prefactors weren't tested, and nor was the harmonic approximation.", "lab_check": "We know of no measured barrier or rate that is surely this defect's, so these values are unchecked.", "cell": {"atoms": "Ga12 Zn60 O78", "side_Å": 12.34, "film's_density_g/cm³": 5.27}, "site": "cell 5, site 117 (Zn4), an O that was chosen at random, apart from its cell's others", "charges": [{"charge": "+1", "start": {"it_is": "a fluoride ion", "its_anions": [{"atom": "F", "its_metals_(and_how_many_O_each_has)": "Zn at 1.96 Å (3 O), Zn at 2.18 Å (4 O), Zn at 2.18 Å (3 O)", "Bader_charge_e": -0.8}]}, "search": "18 relaxations at neighbouring places, 12 NEBs and 9 saddles, some of which may be the same", "hops": [{"hop": "F moves to another place", "its_move_Å": 3.02, "its_metals": {"kept": "Zn", "lost": "Zn2", "gained": "Zn2"}, "from_its_site_at_the_start_and_the_end_Å": [0.1, 3.1], "an_O_ends_within_1_Å_of_where_it_was": false, "saddles_on_the_way": 1, "film's_change": {"furthest_move": "F by 3.02 Å", "move_over_0.5_Å": "1 F, 2 O and 1 Zn", "bonds_broken": "2 Zn–O", "bonds_made": "1 Zn–O"}, "saddle": {"its_unstable_mode_moves_most": "F", "its_anions": [{"atom": "F", "its_metals_(and_how_many_O_each_has)": "Zn at 2.01 Å (3 O), Zn at 2.20 Å (3 O)", "Bader_charge_e": -0.82}], "atoms_within_3.5_Å_of_the_moving_F_xyz": "F 0.00 0.00 0.00; Zn -0.69 -1.23 1.43; Zn -0.02 0.77 -2.06; Zn 2.11 -1.21 -0.81; O 0.95 2.12 -1.21; O -1.32 -2.43 0.05; O -0.41 -0.89 -2.69; Zn -2.43 1.27 1.13; O 1.03 -1.70 2.22; Zn -1.86 -1.73 -1.67; O -2.21 -0.17 2.24; Ga 2.20 2.29 0.17; O 2.81 0.90 1.18; Zn -0.37 3.31 -0.36; Zn 2.04 -0.03 2.72", "imaginary_wavenumber_cm⁻¹": 159}, "end": {"it_is": "a fluoride ion", "its_anions": [{"atom": "F", "its_metals_(and_how_many_O_each_has)": "Zn at 1.94 Å (3 O), Zn at 2.04 Å (3 O), Zn at 2.37 Å (3 O)", "Bader_charge_e": -0.79}]}, "end_over_the_start_eV": {"r²SCAN": 1.5, "HSE06": 1.6, "DD-PBE0": 1.61, "HISS": 1.67, "HSE06, relaxed": 1.59}, "barrier_eV": {"r²SCAN": 1.75, "HSE06": 1.86, "DD-PBE0": 1.91, "HISS": 2.05, "HSE06, relaxed": 1.86}, "barrier's_range_across_methods": {"eV": 0.29, "percent_of_their_mean": 15}, "zero-point_change_eV": -0.03, "rates": {"100 °C": {"prefactor_THz": 20.0, "log10_of_the_rate_per_second": {"r²SCAN": -10.4, "HSE06": -11.9, "DD-PBE0": -12.4, "HISS": -14.3, "HSE06, relaxed": -11.9}, "range_in_decades": 3.9}, "250 °C": {"prefactor_THz": 18.0, "log10_of_the_rate_per_second": {"r²SCAN": -3.7, "HSE06": -4.7, "DD-PBE0": -5.1, "HISS": -6.5, "HSE06, relaxed": -4.7}, "range_in_decades": 2.8}, "400 °C": {"prefactor_THz": 17.0, "log10_of_the_rate_per_second": {"r²SCAN": 0.1, "HSE06": -0.7, "DD-PBE0": -1.0, "HISS": -2.1, "HSE06, relaxed": -0.7}, "range_in_decades": 2.2}}}], "barriers_of_the_other_hops_that_were_found,_in_r²SCAN_at_the_lower_cutoff_eV": [2.35, 2.87]}], "note_on_the_runs": "A run of rough relaxations has up to four, with the time of all and the steps of the longest.", "run_times": ["rough r²SCAN relaxations of a search, in our DFT code, 5 runs (150 atoms): 391 to 1,065 s each on 4 vCPUs (AMD EPYC, AMD EPYC 9755, Intel Xeon).", "rough r²SCAN bands, with their saddles and descents, in our DFT code, 12 runs (150 atoms): 129 to 2,226 s each on 4 vCPUs (AMD EPYC, AMD EPYC 9755, Intel Xeon).", "r²SCAN saddle search and single point, in our DFT code (150 atoms): 150 s on 8 vCPUs (AMD EPYC).", "single points in HSE06, DD-PBE0, HISS, with the search for lower states, in our DFT code, 2 runs (150 atoms): 35 to 36 s each on one H100.", "HSE06 saddle search and single point, in our DFT code (150 atoms): 21 s on one H100.", "r²SCAN relaxation and single point, in our DFT code (150 atoms): 158 s on 8 vCPUs (AMD EPYC).", "HSE06 relaxation and single point, in our DFT code (150 atoms): 20 s on one H100.", "the whole cell's rough r²SCAN force constants, by finite differences, in our DFT code, 2 runs (150 atoms): 9,470 to 9,557 s each on 4 vCPUs (AMD EPYC)."]}